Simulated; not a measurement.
{"material": "I-42d SiO₂(100) on P-4m2 AlInP₂(100) [zincblende (110)]", "family": "junctions of semiconductors and insulators", "design": {"substrate": "AlInP2", "film": "SiO2 I-42d", "fit": 1}, "method": "One abrupt interface between two stoichiometric slabs in vacuum, at 0 K, with the film strained to the substrate. Indices are on the axes of each space group's standard setting. Each crystal was relaxed beforehand in r²SCAN+rVV10 in VASP. The learned potential PET-MAD ranked its faces and endings, and with D3 chose the arrangement, and but for magnetic metals and some other magnets set the film's thinning and inner displacements and each slab's far face, which DFT holds as they are. r²SCAN+rVV10 in our DFT code (PAW, 480 eV, dipole correction) relaxed up to 6 Å on each side of the interface, and the same atoms of each slab alone, for up to three pairs of endings. The values are those of the pair with the highest work of separation less the cost of its two cuts, which is the potential's less what the bare slabs gain in DFT. That pair's bare film is then compared, by its shape, with a table, made once beforehand, of the substrates that this library's calculations relaxed for the same cut of its face. Here the most like of them lies clearly above the lowest in a cell that tiles this one, of those with no more paired anions. So the film is also started from that lowest slab, strained to fit, and relaxed and run in the same way as the search's. It ends 0.72 J/m² lower, so the work of separation, the film's bare levels and the dipole are that film's. The field that carries the film's band edges to the interface in the joined cell is still fitted with the search's own film. Band edges are those of the unstrained bulk crystals in HSE06, plus any spin–orbit shift, lined up by the atoms' potentials in each slab's middle, and followed to the interface along any field there. The spin–orbit shifts of AlInP₂ are from r²SCAN in VASP.", "check_against_measurements": {"summary": "The valence offsets were compared with published measurements on 103 pairs, whatever face was measured, and the conduction offsets on 40, many of them derived from measured gaps. They were 0.91 and 0.93 eV off (root mean square). Half of the valence offsets were within 0.38 eV, but 19 missed by over 1 eV, and the worst by 3.9 eV. Sorted afterwards, those with a face that is said to be made neutral by a partly filled plane, or with a warning of a field, did no better than predicting no change, and those with a gap of over 6 eV were about 1.2 eV off. The work and the dipole are unchecked. About a fifth of the library was added after this comparison: most of its magnets, ordered alloys and semimetals, every crystal of over 24 atoms, and those with Pr, Nd or a noble gas.", "properties": {"valence offset": {"bar": "missed, with a mean error in a change of 0.92 eV, against a bar of 0.35 and 1.76 for predicting no change", "least_change_taken_as_resolved": "0.95 eV"}, "conduction offset": {"bar": "missed, with a mean error in a change of 0.70 eV, against a bar of 0.35 and 1.42 for predicting no change", "least_change_taken_as_resolved": "0.95 eV"}}}, "known_limit": "Our DFT code often warns that a k-mesh, which is shifted off Γ, lacks the crystal's symmetry. For 107 bulk crystals with that warning, the HSE06 gaps were within 0.1 eV of VASP's. Its effect on the slabs is untested.", "warnings": ["Under this face, AlInP₂'s ordered cell has planes with unlike shares of In and Al, where a random alloy's are alike. So its bare levels and the values belong to this ordering and ending, and needn't be the alloy's.", "AlInP₂ is a small ordered cell, which stands for a crystal whose mixed atoms are usually disordered. Its gap and band edges may differ from a random one's by a few tenths of an eV.", "Nothing tests how far the two crystals would react in time, or whether this interface could be grown. Other faces, endings or oxygen contents can give very different values."], "caution": "Some of these results are doubtful; see the notes after them.", "substrate": {"formula": "AlInP2", "space_group": "P-4m2", "lattice_lengths_A": [4.0, 4.0, 5.688], "face": "(100)", "cells_in_the_ending": 1, "outer_planes_before_relaxing": "AlP, InP at 2.0 Å", "on_the_relaxed_bare_face": "each element's outermost atom lies at a depth of 0.0 Å for P, 0.7 Å for Al and 2.1 Å for In", "hse06_gap_eV": 2.19, "r2scan_rvv10_gap_without_spin_orbit_coupling_eV": 1.84, "spin_orbit_coupling_included": true, "bare_ionisation_energy_eV": 5.94, "bare_electron_affinity_eV": 3.76}, "film": {"formula": "SiO2", "space_group": "I-42d", "lattice_lengths_A": [4.886, 4.886, 7.298], "face": "(100)", "cells_in_the_ending": 1, "outer_planes_before_relaxing": "O, O at 0.7 Å, Si₂ at 1.2 Å, O at 1.7 Å (the cut goes through a plane of O₂, and leaves it partly filled, with O)", "on_the_relaxed_bare_face": "each element's outermost atom lies at a depth of 0.0 Å for O and 1.0 Å for Si", "note": "The lattice lengths are the unstrained crystal's, and the bare levels the strained film's.", "hse06_gap_eV": 7.83, "r2scan_rvv10_gap_without_spin_orbit_coupling_eV": 6.53, "spin_orbit_coupling_included": false, "bare_ionisation_energy_eV": 9.71, "bare_electron_affinity_eV": 1.88}, "fit": "2 cells of SiO₂(100) on 3 of AlInP₂(100), with [001] along [011], in 68.2 Å² and 156 atoms; the film is strained by +0.5% and −4.7% in the plane and +1.3% along its normal", "values": {"valence_offset_eV": -3.86, "conduction_offset_eV": 1.78, "work_of_separation_J_per_m2": 1.39, "shortest_distance_across_A": 1.73, "interface_dipole_eV": -0.09, "alignment": "straddling (type I), with the lower conduction edge in AlInP₂ and the higher valence edge in AlInP₂"}, "standard_errors": {}, "definitions": {"valence_offset_eV": "The film's valence edge less the substrate's.", "conduction_offset_eV": "The film's conduction edge less the substrate's.", "work_of_separation_J_per_m2": "The energy to part the interface into two relaxed slabs, with the film still strained.", "shortest_distance_across_A": "The shortest distance between an atom of the substrate and one of the film.", "interface_dipole_eV": "How far joining raises the film's levels against the substrate's, from where a common vacuum level puts them."}, "search": ["the learned potential PET-MAD, with D3's dispersion, relaxed 32 placings of 2 pairs of endings, and has a work of separation of 2.05 J/m² for this one, against its own bare slabs", "AlInP₂ ends, before relaxing and in one cell of its face, in AlP, InP at 2.0 Å", "SiO₂ ends, before relaxing and in one cell of its face, in O, O at 0.7 Å, Si₂ at 1.2 Å, O at 1.7 Å (the cut goes through a plane of O₂, and leaves it partly filled, with O)", "AlInP₂'s indices are on its ordered cell's axes, and its (100) is the (110) face of its parent zincblende"], "other_endings": ["with AlInP₂ ending in InP, AlP at 2.0 Å, the search's own cells rank 0.62 J/m² behind in the same DFT, and that pair was taken no further"], "bonding": "shortest distance across 1.73 Å (O–Al, the film's atom first); contacts within 1.17 times their covalent radii and 0.7 Å of both atoms' shortest: O–Al 4.4 per nm² at 1.73–1.93 Å, Si–P 2.9 per nm² at 2.23–2.27 Å", "structure": {"cell_A": [[4.0, 5.688, 0.0], [-7.999, 5.688, 0.0], [0.0, 0.0, 51.84]], "symbols": "In P Al P In P Al P In P Al P In P Al P In P Al P In P Al P In P Al P In P Al P In P Al P In P Al P In P Al P In P Al P In P Al P In P Al P In P Al P O O Si Si O O O O Si Si O O O O Si Si O O O O Si Si O O O O Si Si O O O O Si Si O O O O Si Si O O O O Si Si O O O O Si Si O O O O Si Si O O O O Si Si O O O O Si Si O O O O Si Si O O O O Si Si O O O O Si Si O O O O Si Si O O", "substrate_atoms": 60, "positions_from_the_learned_potential_A": [[-4.01, 5.27, 7.17], [-2.0, 9.63, 6.59], [-2.0, 8.51, 8.68], [-4.0, 7.22, 8.73], [-4.0, 5.67, 10.77], [-2.0, 9.79, 10.72], [-2.0, 8.53, 12.74], [-4.0, 7.24, 12.74], [-4.0, 5.69, 14.74], [-2.0, 9.83, 14.74], [-2.0, 8.53, 16.74], [-4.0, 7.24, 16.74], [-4.0, 5.69, 18.74], [-2.0, 9.83, 18.74], [-2.05, 8.48, 20.68], [-4.05, 7.22, 20.7], [-4.0, 5.49, 22.57], [-2.15, 9.86, 22.57], [-2.25, 8.34, 24.34], [-3.86, 6.68, 24.66], [-4.01, 10.95, 7.17], [1.99, 3.94, 6.59], [-6.0, 8.51, 8.68], [-0.0, 1.53, 8.73], [-4.0, 11.36, 10.77], [2.0, 4.11, 10.72], [-6.0, 8.53, 12.74], [0.0, 1.55, 12.74], [0.0, 0.0, 14.74], [2.0, 4.14, 14.74], [-6.0, 8.53, 16.74], [0.0, 1.55, 16.74], [0.0, 0.0, 18.74], [2.0, 4.14, 18.74], [1.97, 2.86, 20.77], [0.0, 1.5, 20.77], [3.85, 5.68, 22.83], [1.93, 4.03, 22.86], [-5.73, 8.08, 24.67], [-0.02, 1.5, 24.92], [-0.01, 5.27, 7.17], [-2.0, 3.94, 6.59], [-2.0, 2.82, 8.68], [-0.0, 7.22, 8.73], [0.0, 5.67, 10.77], [-2.0, 4.11, 10.72], [-2.0, 2.84, 12.74], [0.0, 7.24, 12.74], [0.0, 5.69, 14.74], [-2.0, 4.14, 14.74], [-2.0, 2.84, 16.74], [0.0, 7.24, 16.74], [0.0, 5.69, 18.74], [-2.0, 4.14, 18.74], [-1.93, 2.84, 20.7], [0.04, 7.28, 20.79], [0.13, 5.89, 22.96], [-1.8, 4.27, 22.54], [-1.54, 3.36, 24.68], [0.13, 8.07, 24.76], [-3.98, 2.9, 45.25], [-0.24, 2.85, 44.81], [0.16, 1.26, 44.34], [-0.8, 3.93, 43.83], [-2.26, 4.45, 43.8], [0.17, 4.72, 42.85], [-0.63, 1.31, 42.86], [-0.42, 7.25, 42.24], [0.15, 5.86, 41.66], [-0.8, 8.73, 41.7], [1.68, 5.95, 41.17], [-3.85, 3.33, 40.42], [-0.77, 5.4, 40.44], [-0.31, 2.95, 39.75], [-3.81, 4.37, 39.19], [-0.81, 4.37, 39.19], [-2.31, 4.38, 38.61], [0.16, 4.76, 37.95], [-0.77, 1.13, 37.95], [-0.31, 7.21, 37.27], [0.19, 5.79, 36.71], [3.19, 5.8, 36.71], [1.69, 5.8, 36.14], [-3.84, 3.34, 35.48], [-0.77, 5.4, 35.48], [-0.31, 2.95, 34.8], [-3.81, 4.37, 34.24], [-0.81, 4.37, 34.24], [-2.31, 4.38, 33.66], [0.16, 4.76, 33.0], [-0.77, 1.13, 33.0], [-0.31, 7.21, 32.32], [0.19, 5.79, 31.76], [3.19, 5.8, 31.76], [1.69, 5.8, 31.18], [-3.88, 3.42, 30.52], [-0.79, 5.43, 30.53], [-0.31, 2.92, 30.12], [-3.77, 4.26, 29.15], [-0.77, 4.29, 29.4], [-2.23, 4.26, 28.71], [0.28, 4.52, 28.2], [-0.88, 1.46, 28.09], [-0.84, 6.65, 27.31], [0.07, 5.36, 26.84], [3.13, 6.18, 26.79], [1.59, 5.81, 26.41], [-0.72, 4.55, 25.68], [0.02, 0.06, 45.25], [-4.24, 5.7, 44.81], [-3.84, 4.11, 44.34], [-4.8, 6.77, 43.83], [-6.26, 7.29, 43.8], [-3.83, 7.56, 42.85], [-4.63, 4.15, 42.86], [-4.41, 10.09, 42.24], [-3.84, 8.71, 41.66], [3.2, 5.89, 41.7], [-2.32, 8.79, 41.17], [0.15, 0.49, 40.42], [-4.77, 8.25, 40.44], [-4.31, 5.79, 39.75], [0.19, 1.52, 39.19], [-4.81, 7.22, 39.19], [-6.31, 7.22, 38.61], [-3.84, 7.61, 37.95], [-4.77, 3.98, 37.95], [-4.31, 10.06, 37.27], [-3.81, 8.63, 36.71], [-0.81, 8.64, 36.71], [-2.31, 8.64, 36.14], [0.16, 0.5, 35.48], [-4.77, 8.24, 35.48], [-4.31, 5.79, 34.8], [0.19, 1.52, 34.24], [-4.81, 7.22, 34.24], [-6.31, 7.22, 33.66], [-3.84, 7.61, 33.0], [-4.77, 3.98, 33.0], [-4.31, 10.06, 32.32], [-3.81, 8.63, 31.76], [-0.81, 8.64, 31.76], [-2.31, 8.65, 31.17], [0.13, 0.43, 30.47], [-4.8, 8.08, 30.62], [-4.33, 5.76, 29.34], [0.16, 1.59, 29.34], [-4.83, 7.28, 29.22], [-6.36, 7.32, 28.7], [-3.86, 8.09, 28.2], [-4.55, 3.54, 27.91], [-3.87, 10.67, 27.31], [-3.9, 9.1, 26.96], [-0.87, 8.17, 26.76], [-2.39, 8.79, 26.2], [-5.19, 8.98, 26.05]], "relaxed_positions_A": [[-4.01, 5.27, 7.17], [-2.0, 9.63, 6.59], [-2.0, 8.51, 8.68], [-4.0, 7.22, 8.73], [-4.0, 5.67, 10.77], [-2.0, 9.79, 10.72], [-2.0, 8.53, 12.74], [-4.0, 7.24, 12.74], [-4.0, 5.69, 14.74], [-2.0, 9.83, 14.74], [-2.0, 8.53, 16.74], [-4.0, 7.24, 16.74], [-4.0, 5.69, 18.74], [-2.0, 9.83, 18.74], [-2.05, 8.49, 20.69], [-4.05, 7.21, 20.71], [-4.01, 5.5, 22.59], [-2.15, 9.84, 22.6], [-2.26, 8.3, 24.34], [-3.87, 6.64, 24.73], [-4.01, 10.95, 7.17], [1.99, 3.94, 6.59], [-6.0, 8.51, 8.68], [-0.0, 1.53, 8.73], [-4.0, 11.36, 10.77], [2.0, 4.11, 10.72], [-6.0, 8.53, 12.74], [0.0, 1.55, 12.74], [0.0, 0.0, 14.74], [2.0, 4.14, 14.74], [-6.0, 8.53, 16.74], [0.0, 1.55, 16.74], [0.0, 0.0, 18.74], [2.0, 4.14, 18.74], [1.97, 2.86, 20.77], [0.0, 1.5, 20.78], [3.85, 5.67, 22.84], [1.93, 4.03, 22.87], [-5.72, 8.08, 24.68], [-0.02, 1.5, 24.95], [-0.01, 5.27, 7.17], [-2.0, 3.94, 6.59], [-2.0, 2.82, 8.68], [-0.0, 7.22, 8.73], [0.0, 5.67, 10.77], [-2.0, 4.11, 10.72], [-2.0, 2.84, 12.74], [0.0, 7.24, 12.74], [0.0, 5.69, 14.74], [-2.0, 4.14, 14.74], [-2.0, 2.84, 16.74], [0.0, 7.24, 16.74], [0.0, 5.69, 18.74], [-2.0, 4.14, 18.74], [-1.92, 2.85, 20.7], [0.04, 7.28, 20.8], [0.12, 5.88, 22.96], [-1.82, 4.27, 22.57], [-1.54, 3.37, 24.71], [0.14, 8.07, 24.77], [-3.98, 2.91, 45.25], [-0.25, 2.85, 44.81], [0.16, 1.27, 44.34], [-0.8, 3.93, 43.83], [-2.26, 4.45, 43.8], [0.16, 4.72, 42.85], [-0.63, 1.31, 42.86], [-0.42, 7.25, 42.24], [0.15, 5.87, 41.66], [-0.81, 8.73, 41.7], [1.67, 5.95, 41.17], [-3.86, 3.33, 40.42], [-0.77, 5.4, 40.44], [-0.32, 2.95, 39.75], [-3.82, 4.37, 39.19], [-0.81, 4.38, 39.19], [-2.31, 4.38, 38.61], [0.15, 4.77, 37.95], [-0.78, 1.14, 37.95], [-0.32, 7.22, 37.27], [0.18, 5.79, 36.71], [3.19, 5.8, 36.71], [1.69, 5.8, 36.14], [-3.85, 3.35, 35.48], [-0.78, 5.4, 35.48], [-0.32, 2.95, 34.8], [-3.82, 4.37, 34.24], [-0.81, 4.38, 34.24], [-2.31, 4.38, 33.66], [0.15, 4.77, 33.0], [-0.78, 1.14, 33.0], [-0.32, 7.22, 32.32], [0.18, 5.79, 31.76], [3.19, 5.8, 31.76], [1.68, 5.8, 31.18], [-3.88, 3.43, 30.53], [-0.81, 5.43, 30.54], [-0.31, 2.93, 30.13], [-3.78, 4.26, 29.15], [-0.78, 4.3, 29.4], [-2.23, 4.26, 28.72], [0.29, 4.53, 28.21], [-0.89, 1.46, 28.11], [-0.84, 6.66, 27.33], [0.08, 5.37, 26.84], [3.14, 6.17, 26.8], [1.6, 5.8, 26.43], [-0.71, 4.56, 25.7], [0.02, 0.06, 45.25], [-4.25, 5.7, 44.81], [-3.84, 4.11, 44.34], [-4.8, 6.78, 43.83], [-6.26, 7.3, 43.8], [-3.84, 7.56, 42.85], [-4.63, 4.16, 42.86], [-4.42, 10.1, 42.24], [-3.85, 8.71, 41.66], [3.19, 5.89, 41.7], [-2.33, 8.79, 41.17], [0.14, 0.49, 40.42], [-4.77, 8.25, 40.44], [-4.32, 5.8, 39.75], [0.18, 1.53, 39.19], [-4.81, 7.22, 39.19], [-6.31, 7.22, 38.61], [-3.85, 7.61, 37.95], [-4.78, 3.98, 37.95], [-4.32, 10.06, 37.27], [-3.82, 8.64, 36.71], [-0.81, 8.64, 36.71], [-2.31, 8.65, 36.14], [0.15, 0.5, 35.48], [-4.78, 8.25, 35.48], [-4.32, 5.8, 34.8], [0.18, 1.53, 34.24], [-4.81, 7.22, 34.24], [-6.31, 7.22, 33.66], [-3.85, 7.61, 33.0], [-4.78, 3.98, 33.0], [-4.32, 10.06, 32.32], [-3.82, 8.64, 31.76], [-0.81, 8.64, 31.76], [-2.32, 8.65, 31.18], [0.13, 0.44, 30.48], [-4.81, 8.08, 30.62], [-4.33, 5.76, 29.36], [0.16, 1.59, 29.35], [-4.83, 7.29, 29.22], [-6.36, 7.33, 28.7], [-3.86, 8.1, 28.21], [-4.56, 3.54, 27.93], [-3.86, 10.67, 27.34], [-3.88, 9.1, 26.96], [-0.85, 8.17, 26.75], [-2.38, 8.78, 26.2], [-5.16, 9.0, 26.03]], "largest_force_eV_per_A": 0.078}, "notes_on_the_results": {"warnings": ["Alone, the slab of SiO₂ has states deep in its gap, as a face that isn't fully reconstructed does. Its bare levels, the dipole and the work may therefore be far from a real surface's, and so may the line-up where the crystals hardly bond.", "Alone, the slab of SiO₂ has rearranged, moving an atom of O by 2.0 Å. Its bare levels are that slab's, and the work is measured against it.", "The joined cell is the search's own, and wasn't started again from the lower bare film, so it may not be the lowest. A lower one would have a higher work, and could have another line-up and dipole.", "The comparison with measurements had each search's own bare slabs and joined cell, so it doesn't test a work that is found this way."]}, "run_times": ["structure search with the learned potential PET-MAD and D3 (156 atoms): 555 s on 16 vCPUs (AMD EPYC).", "r²SCAN+rVV10 potentials and edges of a bulk crystal in our DFT code, 2 runs (4 to 6 atoms): 5 to 6 s each on 16 vCPUs (AMD EPYC).", "HSE06 band edges of a bulk crystal in our DFT code, 2 runs (4 to 6 atoms): 7 to 8 s each on 16 vCPUs (AMD EPYC).", "r²SCAN+rVV10 relaxation of a slab in our DFT code, 5 runs (60 to 156 atoms): 28 to 355 s each on 16 vCPUs (AMD EPYC, Intel Xeon).", "r²SCAN+rVV10 single point of a slab in our DFT code, 5 runs (60 to 156 atoms): 22 to 199 s each on 16 vCPUs (AMD EPYC, Intel Xeon).", "r²SCAN+rVV10 relaxation of the film that starts from the table's slab in our DFT code (96 atoms): 91 s on 16 vCPUs (Intel Xeon).", "r²SCAN+rVV10 single point of the film that starts from the table's slab in our DFT code (96 atoms): 45 s on 16 vCPUs (Intel Xeon).", "HSE06 band edges of AlInP₂, at listed points and over the zone, in our DFT code (4 atoms): 9 s on 16 vCPUs (AMD EPYC).", "HSE06 band edges of SiO₂, at listed points and over the zone, in our DFT code (6 atoms): 9 s on 16 vCPUs (AMD EPYC)."]}